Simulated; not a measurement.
{"subject": "Segregation of Si to the Σ3 (112)[1-10] symmetric tilt boundary of Al (fcc)", "series": ["Guests at the Σ3 (112)[1-10] symmetric tilt boundary of Al (fcc), in which the guest changes", "Si at the grain boundaries of Al (fcc), in which the boundary changes", "Si at the Σ3 (112)[1-10] symmetric tilt boundary of fcc metals, in which the host changes"], "method": "Plane-wave PAW r²SCAN, at a cutoff of 300 eV, with no spin–orbit coupling, zero-point energy or entropy. The periodic cell has 128 sites and one guest for every 0.78 nm² of the boundary, 8.9 Å from its images. Its size is fixed, and its second boundary, whose atoms are held, is 13.4 Å away. The learned potential PET-MAD proposed forms at the boundary from 66 starts. r²SCAN relaxed 7 of those forms, mostly the likeliest to be lowest. The perfect crystal, in a cell of 256 sites, was searched likewise. The starts had the guest both on sites and in holes, and an atom that it replaces goes to the perfect crystal. A guest beside a vacancy wasn't tried, and a large one may lie lower there. Relaxations ran to 0.015 eV/Å, looser than the program's default, on 4 k-points with a Gaussian smearing of 0.25 eV. Each energy is a single point on 26 k-points, at a smearing of 0.15 eV, with a search for lower electronic states, extrapolated to no smearing. In those the program solves a few k-points and interpolates to the rest, which isn't its default, and the search's trials take a coarser mesh. The other cells' meshes are about as dense. The other methods are such single points on r²SCAN's lowest structures, scaled to their own volume of Al: PBEsol (300 eV, lengths × 1.0048) and RPBE (300 eV, lengths × 1.0177). Neighbours are an element's atoms up to 1.25 times as far as its nearest. A segregation energy is a form's energy less that of the guest's lowest form in the perfect crystal, so a negative one means that the boundary binds it. Whether the guest would dissolve or precipitate isn't tested.", "known_errors": "In our tests on 14 cases in metals, twice the area moved the lowest segregation energy by 0.04 eV on average (6% of the mean size, and at most 0.20 eV), and the change in the work of separation by 0.05 eV on average (5% of the mean size, and at most 0.39 eV). Harder searches on other potentials found a form over 0.05 eV lower, in the bulk or at the boundary, in none of 40 random cases, and on the faces in 1 of 40.", "lab_check": "This sort missed its lab check, of segregation energies in metals. Differences between guests' enthalpies in one metal were off by 0.43 eV, or 139% of their measured size. The median of three of our higher-energy boundaries stood for a polycrystal. Ours is the lowest site's energy at 0 K, while a measurement is made hot, and averages over many sites.", "clean_boundary": {"method": "r²SCAN", "crystal": "fcc", "sigma": 3, "disorientation_deg": 60.0, "energy_J_m2": 0.508, "excess_volume_A": 0.34, "work_of_separation_J_m2": 1.65, "roomiest_hole_radius_A": 2.2, "roomiest_hole_radius_in_the_bulk_A": 2.0, "repeat_in_coincidence_cells": 1, "found_by": "A search of 2,424 trials on interatomic potentials, ranked by the learned PET-MAD, varied the grains' slide, the boundary's number of atoms and its repeat, at the crystal's composition. r²SCAN relaxed the lowest candidates, and this is the lowest of those that ended soundly, or the simplest that ties with it."}, "in_the_perfect_crystal": [{"form": "in place of Al", "r²SCAN": {"site_without_the_guest": {"neighbours": "12 Al at a mean 2.82 Å", "Voronoi_volume_A3": 15.9}, "guest_to_neighbours_A": {"Al": [2.81, 2.81, 2.81, 2.81, 2.81, 2.81, 2.81, 2.81, 2.81, 2.81, 2.81, 2.81]}, "guest_Voronoi_volume_A3": 15.7, "largest_move_of_the_host_A": 0.02, "guest_Bader_charge_e": -1.62}}], "at_the_boundary": [{"form": "in place of Al, 1.7 Å from the plane (the tightest site)", "such_places_per_nm2": 5.12, "r²SCAN": {"site_without_the_guest": {"neighbours": "11 Al at a mean 2.77 Å", "Voronoi_volume_A3": 15.6}, "guest_to_neighbours_A": {"Al": [2.66, 2.67, 2.71, 2.72, 2.72, 2.75, 2.76, 2.76, 2.78, 2.83, 2.84]}, "guest_Voronoi_volume_A3": 15.1, "largest_move_of_the_host_A": 0.1, "guest_Bader_charge_e": -2.07, "segregation_energy_eV": -0.22}}, {"form": "in place of Al, 0.5 Å from the plane", "such_places_per_nm2": 5.12, "r²SCAN": {"site_without_the_guest": {"neighbours": "11 Al at a mean 2.84 Å", "Voronoi_volume_A3": 17.1}, "guest_to_neighbours_A": {"Al": [2.68, 2.68, 2.7, 2.73, 2.74, 2.76, 2.76, 2.82, 2.82, 3.25, 3.25]}, "guest_Voronoi_volume_A3": 16.7, "largest_move_of_the_host_A": 0.14, "guest_Bader_charge_e": -1.78, "segregation_energy_eV": -0.2}}, {"form": "in place of Al, 2.1 Å from the plane", "such_places_per_nm2": 5.12, "r²SCAN": {"site_without_the_guest": {"neighbours": "11 Al at a mean 2.82 Å", "Voronoi_volume_A3": 16.7}, "guest_to_neighbours_A": {"Al": [2.73, 2.75, 2.75, 2.77, 2.79, 2.79, 2.8, 2.8, 2.81, 2.85, 2.85]}, "guest_Voronoi_volume_A3": 16.1, "largest_move_of_the_host_A": 0.13, "guest_Bader_charge_e": -1.71, "segregation_energy_eV": -0.17}}, {"form": "in place of Al, 0.7 Å from the plane", "such_places_per_nm2": 5.12, "r²SCAN": {"site_without_the_guest": {"neighbours": "11 Al at a mean 2.85 Å", "Voronoi_volume_A3": 17.3}, "guest_to_neighbours_A": {"Al": [2.72, 2.77, 2.79, 2.79, 2.79, 2.8, 2.8, 2.8, 2.81, 2.81, 3.37]}, "guest_Voronoi_volume_A3": 16.8, "largest_move_of_the_host_A": 0.14, "guest_Bader_charge_e": -1.57, "segregation_energy_eV": -0.14}}, {"form": "in place of Al, 2.2 Å from the plane (the roomiest site)", "such_places_per_nm2": 5.12, "r²SCAN": {"site_without_the_guest": {"neighbours": "11 Al at a mean 2.88 Å", "Voronoi_volume_A3": 17.8}, "guest_to_neighbours_A": {"Al": [2.73, 2.73, 2.76, 2.77, 2.78, 2.79, 2.81, 2.82, 2.84, 2.85, 3.36]}, "guest_Voronoi_volume_A3": 17.1, "largest_move_of_the_host_A": 0.22, "guest_Bader_charge_e": -1.64, "segregation_energy_eV": -0.11}}, {"form": "in place of Al, 1.1 Å from the plane", "such_places_per_nm2": 5.12, "r²SCAN": {"site_without_the_guest": {"neighbours": "11 Al at a mean 2.84 Å", "Voronoi_volume_A3": 17.3}, "guest_to_neighbours_A": {"Al": [2.73, 2.74, 2.75, 2.75, 2.76, 2.76, 2.76, 2.76, 2.83, 2.83, 2.84]}, "guest_Voronoi_volume_A3": 15.8, "largest_move_of_the_host_A": 0.33, "guest_Bader_charge_e": -1.78, "segregation_energy_eV": -0.06}}], "lowest_form": {"segregation_energy_eV": {"r²SCAN": -0.22, "PBEsol": -0.18, "RPBE": -0.17}, "agreement": "The methods agree on the sign. In r²SCAN, PBEsol and RPBE the boundary binds the guest. They span 0.05 eV, or 23% of the largest."}, "cohesion": {"method": "The cell is parted at the weakest cut that was found for the clean boundary (others may be as weak) by 13 Å of vacuum, with a dipole correction, and relaxed. The change in the work of separation is the guest's energy on the faces less that in its lowest form at the boundary (Rice and Wang's measure), so a positive one strengthens it and a negative one embrittles it. This is ideal brittle parting, with no plasticity, and it matters only as far as the guest gathers there. r²SCAN relaxed 4 of the potential's forms on the faces.", "lab_check": "This sort passed its lab check, of the sign of a guest's effect on cohesion in metals. Most of those measurements are loose, and the size of the change is unchecked.", "with_the_guest_in_its_lowest_form_on_or_just_under_either_face": {"form": "added, 0.6 Å beyond the outermost plane of a face", "r²SCAN": {"guest_to_neighbours_A": {"Al": [2.57, 2.58, 2.61, 2.61, 2.67]}, "largest_move_of_the_host_A": 0.28, "guest_Bader_charge_e": -1.95, "change_in_work_function_eV": 0.11, "segregation_energy_eV": -0.44}, "change_in_work_of_separation_eV_per_guest": {"r²SCAN": -0.23, "PBEsol": -0.04, "RPBE": -0.18}, "at_this_coverage": {"r²SCAN": {"J_m2": -0.05, "percent_of_the_clean_work": -2.9}}, "agreement": "In r²SCAN and RPBE it lowers the work of separation of the boundary. In PBEsol the value is within 0.05 eV of zero. They span 0.19 eV, or 83% of the largest."}, "with_the_guest_left_where_that_cut_finds_it": {"form": "in place of Al, 0.9 Å beneath the outermost plane of a face, though open to the vacuum", "r²SCAN": {"site_without_the_guest": {"neighbours": "9 Al at a mean 2.81 Å"}, "guest_to_neighbours_A": {"Al": [2.73, 2.73, 2.73, 2.74, 2.74, 2.78, 2.78, 2.82, 2.82]}, "largest_move_of_the_host_A": 0.18, "guest_Bader_charge_e": -1.64, "change_in_work_function_eV": 0.02, "segregation_energy_eV": -0.16}, "change_in_work_of_separation_eV_per_guest": {"r²SCAN": 0.06, "PBEsol": 0.09, "RPBE": 0.04}, "at_this_coverage": {"r²SCAN": {"J_m2": 0.01, "percent_of_the_clean_work": 0.7}}, "agreement": "In r²SCAN and PBEsol it raises the work of this parting, which isn't the easiest. In RPBE the value is within 0.05 eV of zero. They span 0.05 eV, or 56% of the largest."}}, "structure": {"about": "The lowest form at the boundary, relaxed in r²SCAN, in Å, from the guest outwards. The boundary is normal to z.", "cell": [[5.649, 6.919, 0.0], [-5.649, 6.919, 0.0], [0.0, 0.0, 26.775]], "atoms": "Si 0.00 0.00 0.00; Al -1.40 0.71 -2.15; Al 1.41 0.71 -2.15; Al -1.39 -0.01 2.32; Al 1.41 0.00 2.32; Al 0.01 -2.31 1.43; Al -1.40 2.32 0.50; Al 1.41 2.32 0.49; Al -1.40 -2.15 -1.03; Al 1.42 -2.15 -1.03; Al -2.83 0.00 0.00; Al 2.84 0.01 0.00; Al 0.02 2.31 3.04; Al -2.82 -2.33 1.44; Al 2.84 -2.33 1.44; Al 0.01 3.04 -2.80; Al -1.39 -1.57 -3.75; Al 1.43 -1.57 -3.75; Al 0.02 0.73 -4.57; Al -2.81 2.30 3.04; Al -1.39 -2.32 3.89; Al 0.02 0.00 4.74; Al 1.43 -2.32 3.89; Al 2.84 2.30 3.04; Al 0.01 -3.85 -2.80; Al 0.01 4.58 1.44; Al -1.40 -4.57 0.50; Al 1.42 -4.57 0.50; Al -4.23 0.72 -2.19; Al 4.25 0.72 -2.19; Al -4.23 -0.01 2.35; Al 4.25 -0.01 2.35; Al -2.81 3.06 -2.81; Al 2.84 3.06 -2.80; Al -1.40 4.73 -1.03; Al 1.42 4.73 -1.03; Al -2.81 0.74 -4.58; Al 2.84 0.73 -4.58; Al -2.80 0.00 4.75; Al 0.02 -4.61 3.04; Al 2.84 0.00 4.75; Al -4.22 -1.58 -3.75; Al 4.26 -1.58 -3.75; Al -1.38 2.31 5.54; Al 1.44 2.31 5.54; Al -1.39 4.60 3.89; Al 1.44 4.60 3.89; Al -1.39 3.03 -5.34; Al 1.43 3.03 -5.34; Al 0.02 -1.57 -6.18; Al -1.39 -3.88 -5.34; Al 0.03 -2.30 6.35; Al 1.43 -3.88 -5.34; Al 0.01 -6.91 0.00; Al -2.80 -1.57 -6.18; Al 2.85 -1.57 -6.18; Al -1.39 0.73 -7.02; Al 1.44 0.73 -7.02; Al -2.79 -2.30 6.35; Al -1.37 0.01 7.19; Al 2.86 -2.30 6.35; Al 1.45 0.01 7.19; Al -1.38 -4.61 5.54; Al 1.44 -4.61 5.54; Al -5.63 0.00 4.75; Al 0.02 -6.18 -4.59; Al 0.03 4.62 6.35; Al 0.02 5.34 -6.18; Al -4.21 0.74 -7.02; Al 4.26 0.73 -7.02; Al -4.20 0.01 7.19; Al 0.04 2.32 8.02; Al 4.28 0.01 7.19; Al 0.03 3.04 -7.82; Al 0.03 -3.88 -7.82; Al -2.78 2.32 8.02; Al 2.87 2.32 8.02; Al -2.79 3.04 -7.82; Al 2.85 3.04 -7.82; Al -1.38 -1.57 -8.62; Al 1.45 -1.57 -8.62; Al -1.37 -2.30 8.78; Al 1.46 -2.30 8.78; Al 0.04 -4.60 8.02; Al 0.04 0.75 -9.47; Al 0.05 0.01 9.61; Al -4.20 -1.57 -8.62; Al 4.27 -1.57 -8.62; Al -2.78 0.75 -9.47; Al 2.86 0.75 -9.47; Al -2.77 0.01 9.61; Al -1.37 4.62 8.78; Al 1.46 4.62 8.78; Al 2.88 0.01 9.62; Al -1.37 3.05 -10.31; Al 1.46 3.05 -10.31; Al -1.36 2.29 10.56; Al 1.46 2.29 10.56; Al -1.37 -3.87 -10.31; Al 1.46 -3.87 -10.31; Al -5.60 0.01 9.62; Al 0.05 -1.56 -11.03; Al 0.04 -6.17 -9.47; Al 0.05 -2.29 11.19; Al -2.78 -1.56 -11.03; Al 2.87 -1.56 -11.03; Al -1.36 -4.62 10.56; Al 1.46 -4.62 10.56; Al -2.77 -2.29 11.19; Al 2.88 -2.29 11.19; Al -1.37 0.77 -11.93; Al 1.46 0.77 -11.93; Al 0.05 4.63 11.19; Al 0.05 5.36 -11.03; Al 0.05 0.64 12.35; Al -4.19 0.77 -11.93; Al -2.77 0.64 12.35; Al 2.88 0.64 12.35; Al 4.29 0.77 -11.93; Al 0.05 3.03 -12.85; Al 0.05 -3.89 -12.85; Al -2.78 3.03 -12.85; Al 2.87 3.03 -12.85; Al -1.36 -1.56 13.38; Al 1.46 -1.56 13.38; Al 0.05 -6.28 12.35; Al -4.19 -1.56 13.38; Al 4.29 -1.56 13.38"}, "run_times": ["relaxations with the learned potential PET-MAD, which propose the guest's sites, 3 runs (128 to 256 atoms): 183 to 331 s each on 16 vCPUs (AMD EPYC).", "r²SCAN relaxation, 20 runs (128 to 257 atoms): 30 to 252 s each on 8 vCPUs (AMD EPYC, Intel Xeon).", "r²SCAN single point, with a search for lower electronic states, in the DFT code (256 atoms): 177 s on 32 vCPUs (Intel Xeon).", "r²SCAN single point, with a search for lower electronic states, in the DFT code, 5 runs (128 to 256 atoms): 16 to 23 s each on one H100.", "PBEsol stresses of the perfect crystal, for its lattice, in the DFT code (1 atoms): 4 s on 16 vCPUs (AMD EPYC).", "PBEsol single point, with a search for lower electronic states, in the DFT code, 7 runs (128 to 256 atoms): 12 to 28 s each on one H100.", "RPBE stresses of the perfect crystal, for its lattice, in the DFT code (1 atoms): 4 s on 16 vCPUs (AMD EPYC).", "RPBE single point, with a search for lower electronic states, in the DFT code, 7 runs (128 to 256 atoms): 12 to 28 s each on one H100.", "r²SCAN single point, with a search for lower electronic states, in the DFT code, 7 runs (128 atoms): 77 to 178 s each on 16 vCPUs (AMD EPYC, Intel Xeon)."]}